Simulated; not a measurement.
{"material": "Cmc2₁ Mg₂PN₃(100) on P4₂/mnm NiF₂(101)", "family": "junctions of semiconductors and insulators", "design": {"substrate": "NiF2", "film": "Mg2PN3", "fit": 1}, "method": "One abrupt interface between two stoichiometric slabs in vacuum, at 0 K, with the film strained to the substrate. Indices are on the axes of each space group's standard setting. Each crystal was relaxed beforehand in r²SCAN+rVV10 in VASP. The learned potential PET-MAD ranked its faces and endings, and with D3 chose the arrangement, and but for magnetic metals and some other magnets set the film's thinning and inner displacements and each slab's far face, which DFT holds as they are. r²SCAN+rVV10 in our DFT code (PAW, 480 eV, dipole correction) relaxed up to 6 Å on each side of the interface, and the same atoms of each slab alone, for up to three pairs of endings. The values are those of the pair with the highest work of separation less the cost of its two cuts, which is the potential's less what the bare slabs gain in DFT. Band edges are those of the unstrained bulk crystals in HSE06, plus any spin–orbit shift from r²SCAN in VASP, lined up by the atoms' potentials in each slab's middle, and followed to the interface along any field there.", "check_against_measurements": {"summary": "The valence offsets were compared with published measurements on 103 pairs, whatever face was measured, and the conduction offsets on 40, many of them derived from measured gaps. They were 0.91 and 0.93 eV off (root mean square). Half of the valence offsets were within 0.38 eV, but 19 missed by over 1 eV, and the worst by 3.9 eV. Sorted afterwards, those with a face that is said to be made neutral by a partly filled plane, or with a warning of a field, did no better than predicting no change, and those with a gap of over 6 eV were about 1.2 eV off. The work and the dipole are unchecked. About a fifth of the library was added after this comparison: most of its magnets, ordered alloys and semimetals, every crystal of over 24 atoms, and those with Pr, Nd or a noble gas.", "properties": {"valence offset": {"bar": "missed, with a mean error in a change of 0.92 eV, against a bar of 0.35 and 1.76 for predicting no change", "least_change_taken_as_resolved": "0.95 eV"}, "conduction offset": {"bar": "missed, with a mean error in a change of 0.70 eV, against a bar of 0.35 and 1.42 for predicting no change", "least_change_taken_as_resolved": "0.95 eV"}}}, "warnings": ["HSE06 can miss a magnet's gap by over 1 eV. It makes those of iron(III)'s and chromium(III)'s oxides too wide, and those of manganese(II)'s compounds too narrow.", "Nothing tests how far the two crystals would react in time, or whether this interface could be grown. Other faces, endings or oxygen contents can give very different values."], "substrate": {"formula": "NiF2", "space_group": "P4_2/mnm", "lattice_lengths_A": [4.618, 4.618, 3.058], "face": "(101)", "cells_in_the_ending": 1, "outer_planes_before_relaxing": "F₂, Ni₂ at 0.8 Å, F₂ at 1.5 Å, F₂ at 2.5 Å", "on_the_relaxed_bare_face": "each element's outermost atom lies at a depth of 0.0 Å for F and 0.8 Å for Ni", "space_group_note": "The group is that without the spins. The cell was relaxed in a magnetic order of lower symmetry.", "hse06_gap_eV": 5.99, "r2scan_rvv10_gap_without_spin_orbit_coupling_eV": 3.04, "spin_orbit_coupling_included": false, "bare_ionisation_energy_eV": 8.79, "bare_electron_affinity_eV": 2.8}, "film": {"formula": "Mg2PN3", "space_group": "Cmc2_1", "lattice_lengths_A": [9.699, 5.637, 4.687], "face": "(100)", "cells_in_the_ending": 1, "outer_planes_before_relaxing": "Mg₂N₂, P₂N₂ at 1.6 Å, Mg₂N₂ at 3.1 Å", "on_the_relaxed_bare_face": "each element's outermost atom lies at a depth of 0.0 Å for Mg, 0.1 Å for N and 1.5 Å for P", "note": "The lattice lengths are the unstrained crystal's, and the bare levels the strained film's.", "hse06_gap_eV": 5.15, "r2scan_rvv10_gap_without_spin_orbit_coupling_eV": 4.32, "spin_orbit_coupling_included": false, "bare_ionisation_energy_eV": 4.26, "bare_electron_affinity_eV": -0.89}, "fit": "1 cell of Mg₂PN₃(100) on 1 of NiF₂(101), with [001] along [010], in 25.6 Å² and 96 atoms; the film is strained by −1.5% and −1.7% in the plane and +1.2% along its normal", "values": {"valence_offset_eV": 1.77, "conduction_offset_eV": 0.93, "work_of_separation_J_per_m2": 2.21, "shortest_distance_across_A": 1.9, "interface_dipole_eV": -2.76, "alignment": "staggered (type II), with the lower conduction edge in NiF₂ and the higher valence edge in Mg₂PN₃"}, "standard_errors": {}, "definitions": {"valence_offset_eV": "The film's valence edge less the substrate's.", "conduction_offset_eV": "The film's conduction edge less the substrate's.", "work_of_separation_J_per_m2": "The energy to part the interface into two relaxed slabs, with the film still strained.", "shortest_distance_across_A": "The shortest distance between an atom of the substrate and one of the film.", "interface_dipole_eV": "How far joining raises the film's levels against the substrate's, from where a common vacuum level puts them."}, "search": ["the learned potential PET-MAD, with D3's dispersion, relaxed 32 placings, and has a work of separation of 1.76 J/m² for this one", "NiF₂ ends, before relaxing and in one cell of its face, in F₂, Ni₂ at 0.8 Å, F₂ at 1.5 Å, F₂ at 2.5 Å", "Mg₂PN₃ ends, before relaxing and in one cell of its face, in Mg₂N₂, P₂N₂ at 1.6 Å, Mg₂N₂ at 3.1 Å", "the potential has no spin, and was given Mg in place of Ni"], "other_endings": [], "bonding": "shortest distance across 1.90 Å (Mg–F, the film's atom first); contacts within 1.17 times their covalent radii and 0.7 Å of both atoms' shortest: Mg–F 7.8 per nm² at 1.90–1.93 Å, N–Ni 7.8 per nm² at 2.12 Å", "magnetism": ["bulk NiF₂ is antiferromagnetic, with 1.7 µB on Ni, which came lowest from 7 collinear starts in VASP's r²SCAN before it was relaxed, by 14 meV for each magnetic atom; longer and non-collinear orders weren't tried, and the real crystal's may differ", "in our DFT code's spheres, which differ from VASP's, its magnetic atoms nearest the interface have 1.6 to 1.7 µB on Ni, against 1.7 µB on Ni at the bare face; inside the slab they have 1.7 µB on Ni", "NiF₂'s cells are counted as magnetic ones, and its slab's moments needn't cancel", "with spins started as in the bulk, the joined cell has 0.0 µB, and its parts 0.0"], "moments_of_the_structures_atoms_bohr_magnetons": [-0.0, 0.0, 1.65, -1.65, -0.03, 0.03, -0.05, 0.05, 1.69, -1.69, -0.04, 0.04, -0.04, 0.04, 1.7, -1.7, -0.04, 0.04, -0.04, 0.04, 1.7, -1.7, -0.04, 0.04, -0.04, 0.04, 1.7, -1.7, -0.04, 0.04, -0.04, 0.04, 1.7, -1.7, -0.04, 0.04, -0.03, 0.03, 1.7, -1.7, -0.03, 0.04, -0.03, 0.03, 1.66, -1.65, 0.0, -0.0, -0.0, 0.0, -0.0, -0.0, -0.0, -0.0, -0.0, 0.0, -0.0, 0.0, -0.0, -0.0, -0.0, 0.0, 0.0, -0.0, -0.0, 0.0, 0.0, -0.0, -0.0, 0.0, -0.0, 0.0, -0.0, 0.0, -0.0, 0.0, 0.0, -0.0, 0.0, -0.0, 0.0, -0.0, 0.0, -0.0, -0.0, 0.0, 0.01, -0.01, -0.0, 0.0, 0.0, -0.0, -0.04, 0.04, -0.0, -0.0], "structure": {"cell_A": [[4.618, 0.0, 0.0], [0.0, 5.539, 0.0], [0.0, 0.0, 51.84]], "symbols": "F F Ni Ni F F F F Ni Ni F F F F Ni Ni F F F F Ni Ni F F F F Ni Ni F F F F Ni Ni F F F F Ni Ni F F F F Ni Ni F F Mg Mg N N P P N N N N Mg Mg Mg Mg N N P P N N N N Mg Mg Mg Mg N N P P N N N N Mg Mg Mg Mg N N P P N N N N Mg Mg", "substrate_atoms": 48, "positions_from_the_learned_potential_A": [[1.37, 5.07, 6.77], [0.94, 2.3, 6.77], [0.13, 0.77, 7.55], [2.18, 3.54, 7.55], [3.22, 1.9, 8.21], [3.71, 4.67, 8.21], [1.39, 3.4, 9.33], [0.92, 0.63, 9.33], [4.59, 4.57, 10.03], [2.33, 1.8, 10.03], [3.22, 0.2, 10.8], [3.71, 2.97, 10.8], [1.4, 1.74, 11.8], [0.91, 4.5, 11.8], [4.62, 2.9, 12.57], [2.31, 0.13, 12.57], [3.22, 4.07, 13.34], [3.71, 1.3, 13.34], [1.4, 0.05, 14.34], [0.91, 2.82, 14.34], [4.62, 1.21, 15.12], [2.31, 3.98, 15.12], [3.22, 2.38, 15.89], [3.71, 5.15, 15.89], [1.4, 3.9, 16.89], [0.91, 1.13, 16.89], [0.0, 5.06, 17.67], [2.31, 2.29, 17.67], [3.22, 0.69, 18.44], [3.71, 3.46, 18.44], [1.4, 2.21, 19.44], [0.91, 4.98, 19.44], [0.0, 3.38, 20.22], [2.31, 0.61, 20.22], [3.19, 4.52, 20.96], [3.74, 1.75, 20.95], [1.46, 0.56, 22.03], [0.84, 3.34, 22.03], [4.61, 1.69, 22.72], [2.33, 4.44, 22.74], [3.07, 2.73, 23.41], [3.83, 5.54, 23.42], [1.59, 4.47, 24.64], [0.77, 1.71, 24.6], [4.61, 0.01, 25.24], [2.36, 2.71, 25.27], [2.9, 0.91, 25.75], [4.04, 3.68, 25.55], [2.48, 2.53, 45.07], [0.17, 0.68, 45.07], [4.57, 2.68, 44.95], [2.26, 0.52, 44.95], [2.57, 5.29, 43.56], [0.26, 3.45, 43.56], [4.23, 4.99, 43.54], [1.92, 3.75, 43.54], [2.24, 0.51, 42.17], [4.55, 2.69, 42.17], [0.13, 0.65, 41.92], [2.44, 2.54, 41.93], [2.44, 5.31, 40.25], [0.13, 3.42, 40.25], [4.55, 5.45, 40.01], [2.24, 3.29, 40.01], [2.57, 2.51, 38.64], [0.26, 0.69, 38.64], [4.22, 2.22, 38.64], [1.91, 0.97, 38.64], [2.24, 3.29, 37.26], [4.55, 5.45, 37.26], [0.13, 3.42, 37.02], [2.44, 5.31, 37.03], [2.44, 2.54, 35.34], [0.13, 0.65, 35.34], [4.55, 2.68, 35.1], [2.24, 0.52, 35.1], [2.57, 5.28, 33.73], [0.26, 3.46, 33.73], [4.22, 4.99, 33.73], [1.91, 3.74, 33.73], [2.24, 0.52, 32.36], [4.55, 2.68, 32.36], [0.13, 0.66, 32.12], [2.44, 2.54, 32.12], [2.45, 5.3, 30.45], [0.13, 3.42, 30.44], [4.54, 5.45, 30.2], [2.24, 3.29, 30.2], [2.56, 2.5, 28.82], [0.28, 0.68, 28.83], [4.21, 2.21, 28.84], [1.93, 0.97, 28.87], [2.19, 3.26, 27.44], [0.04, 5.45, 27.44], [0.12, 3.43, 27.32], [2.47, 5.32, 27.28]], "relaxed_positions_A": [[1.37, 5.07, 6.77], [0.94, 2.3, 6.77], [0.13, 0.77, 7.55], [2.18, 3.54, 7.55], [3.22, 1.9, 8.21], [3.71, 4.67, 8.21], [1.39, 3.4, 9.33], [0.92, 0.63, 9.33], [4.59, 4.57, 10.03], [2.33, 1.8, 10.03], [3.22, 0.2, 10.8], [3.71, 2.97, 10.8], [1.4, 1.74, 11.8], [0.91, 4.5, 11.8], [4.62, 2.9, 12.57], [2.31, 0.13, 12.57], [3.22, 4.07, 13.34], [3.71, 1.3, 13.34], [1.4, 0.05, 14.34], [0.91, 2.82, 14.34], [4.62, 1.21, 15.12], [2.31, 3.98, 15.12], [3.22, 2.38, 15.89], [3.71, 5.15, 15.89], [1.4, 3.9, 16.89], [0.91, 1.13, 16.89], [0.0, 5.06, 17.67], [2.31, 2.29, 17.67], [3.22, 0.69, 18.44], [3.71, 3.46, 18.44], [1.4, 2.21, 19.44], [0.91, 4.98, 19.44], [0.0, 3.38, 20.22], [2.31, 0.61, 20.22], [3.16, 4.5, 20.96], [3.77, 1.73, 20.95], [1.49, 0.59, 22.05], [0.82, 3.38, 22.05], [4.61, 1.7, 22.76], [2.33, 4.46, 22.78], [3.01, 2.7, 23.41], [3.89, 5.52, 23.44], [1.62, 4.53, 24.7], [0.75, 1.74, 24.65], [4.63, 0.04, 25.33], [2.33, 2.75, 25.35], [2.91, 0.94, 25.76], [4.04, 3.69, 25.52], [2.48, 2.52, 45.05], [0.17, 0.67, 45.05], [4.58, 2.68, 44.93], [2.27, 0.51, 44.93], [2.58, 5.28, 43.55], [0.27, 3.44, 43.55], [4.23, 4.98, 43.52], [1.92, 3.74, 43.52], [2.25, 0.51, 42.15], [4.56, 2.68, 42.15], [0.14, 0.65, 41.91], [2.44, 2.54, 41.91], [2.45, 5.31, 40.23], [0.14, 3.42, 40.23], [4.55, 5.44, 39.99], [2.24, 3.28, 39.99], [2.57, 2.5, 38.62], [0.26, 0.69, 38.62], [4.22, 2.22, 38.62], [1.92, 0.97, 38.62], [2.24, 3.28, 37.25], [4.55, 5.44, 37.25], [0.14, 3.42, 37.01], [2.45, 5.31, 37.01], [2.45, 2.54, 35.32], [0.14, 0.65, 35.33], [4.55, 2.67, 35.09], [2.24, 0.52, 35.09], [2.57, 5.27, 33.71], [0.26, 3.45, 33.71], [4.22, 4.99, 33.72], [1.92, 3.74, 33.71], [2.24, 0.51, 32.34], [4.55, 2.67, 32.34], [0.13, 0.65, 32.11], [2.44, 2.53, 32.1], [2.45, 5.29, 30.43], [0.13, 3.41, 30.41], [4.55, 5.45, 30.19], [2.24, 3.27, 30.17], [2.56, 2.48, 28.79], [0.28, 0.67, 28.8], [4.22, 2.19, 28.8], [1.93, 0.95, 28.83], [2.18, 3.24, 27.41], [0.02, 5.4, 27.44], [0.13, 3.39, 27.26], [2.44, 5.29, 27.21]], "largest_force_eV_per_A": 0.039}, "run_times": ["structure search with the learned potential PET-MAD and D3 (96 atoms): 203 s on 16 vCPUs (AMD EPYC).", "r²SCAN+rVV10 potentials and edges of a bulk crystal in our DFT code, 2 runs (6 to 12 atoms): 6 to 14 s each on 16 vCPUs (AMD EPYC, Intel Xeon).", "HSE06 band edges of a bulk crystal in our DFT code, 2 runs (6 to 12 atoms): 14 to 16 s each on 16 vCPUs (AMD EPYC, Intel Xeon).", "r²SCAN+rVV10 relaxation of a slab in our DFT code, 3 runs (48 to 96 atoms): 38 to 499 s each on 16 vCPUs (AMD EPYC).", "r²SCAN+rVV10 single point of a slab in our DFT code, 3 runs (48 to 96 atoms): 22 to 154 s each on 16 vCPUs (AMD EPYC)."]}